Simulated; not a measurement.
{"formula": "SrPt2In3", "space_group": "Cmcm", "property": "Bader charges", "method": {"name": "r²SCAN, with Bader's analysis of the density", "program": "our DFT code", "known_error": "In our tests on over 100 crystals, our DFT code's and VASP's mean charges of an element differed by 0.01 e in the median, and by about 0.3 e at most, in perchlorates, where our DFT code's match a calculation with all the electrons."}, "notes": ["Sites are numbered by element in the order of the structure's list, and are given only where an element's atoms differ by 0.05 e or more.", "A Bader charge is not an oxidation state: in a salt it's usually smaller, and in an alloy it also counts how the atoms share the space.", "Our own script averages the atoms' charges, and gives any maximum of the density on a bond between two like atoms of a non-metal or metalloid to those atoms.", "Electrons between the atoms, as in an electride, count as an atom's unless the density has a maximum there.", "The values leave out spin–orbit coupling."], "values": {"mean_charges_e": {"Sr": 1.36, "Pt": -1.13, "In": 0.3}, "charges_of_unlike_sites_e": {"In1": 0.4, "In2": 0.25}, "mean_basin_volumes_Å3": {"Sr": 20.0, "Pt": 24.8, "In": 22.0}}, "structure": {"cell": {"a": 10.38, "b": 8.999, "c": 5.805}, "sites": [["Sr", "4c", 0, 0.1311, 0.25], ["Pt", "8e", 0.2718, 0, 0], ["In", "4c", 0, 0.5093, 0.25], ["In", "8g", 0.1719, 0.7721, 0.25]], "relaxed_in": "r²SCAN", "starting_structure": "a guess, made by putting other elements into a known structure and scaling its cell"}, "ground_state": {"method": "r²SCAN", "program": "our DFT code", "energy_above_hull_meV_per_atom": 105, "magnetic_order": "none"}, "run_times": {"this_property": ["Our DFT code, r²SCAN single point with Bader charges (12 atoms, 336 k-points): 17 s on 16 vCPUs (AMD EPYC)."]}}